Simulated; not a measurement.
{"series": "Adsorption of the compounds MCl5 on TiN(111), with a full layer of NH in the places of the next N", "what_changes": "the central atom M", "about": "These values are gathered from the members' own records, and the series may have further members that aren't given here. A pair of members is compared in the methods that have both. The methods disagree on it if two put it in opposite orders, each by more than any stated margin, and it's otherwise too close to tell if one is within that margin. Signs are counted likewise. A percentage is null where the mean size is within the margin. Agreement between methods doesn't show that they're right.", "quantities": [{"quantity": "adsorption energy, in eV", "methods_and_checks": ["Plane-wave PAW DFT, with one adsorbate in a periodic slab's cell. A learned potential proposed the poses, r²SCAN+rVV10 relaxed the best, and the other functionals took its lowest structure, which they relaxed again on metals and left as it was elsewhere, so another form may be lower in them. Each value is for the lowest structure found in which the adsorbate stays whole, counted from the clean slab and the free adsorbate, and is negative for binding. A member that reacted in every start, or in effect in its lowest structure, is missing. Reactions weren't searched for and no barrier was calculated, so a member with no remark on a lower product may be only metastable too. Members can also differ in their cell, as each one's coverage shows, and unlike surfaces in their slab's thickness and in how fully they're ended."], "members": [{"member": "NbCl5", "note": "1.1 per nm²; hydrogen-bonded; its class is unchecked against measurements", "r²SCAN+rVV10": -1.73, "rev-vdW-DF2": -1.34, "vdW-DF2": -1.46}, {"member": "MoCl5", "note": "1.1 per nm²; hydrogen-bonded; its class is unchecked against measurements", "r²SCAN+rVV10": -2.46, "rev-vdW-DF2": -1.87, "vdW-DF2": -2.04}, {"member": "TaCl5", "note": "1.1 per nm²; no bond to the surface; its class is unchecked against measurements", "r²SCAN+rVV10": -1.19, "rev-vdW-DF2": -0.95, "vdW-DF2": -1.02}, {"member": "WCl5", "note": "1.1 per nm²; hydrogen-bonded; its class is unchecked against measurements", "r²SCAN+rVV10": -1.8, "rev-vdW-DF2": -1.41, "vdW-DF2": -1.49}], "agreement": {"margin": 0.05, "all methods": {"on_each_member's_sign": {"agree": 4, "disagree": 0}, "on_each_pair's_order": {"agree": 5, "disagree": 0, "too_close_to_tell": 1}}, "rev-vdW-DF2 against r²SCAN+rVV10": {"on_each_member's_sign": {"agree": 4, "disagree": 0}, "on_each_pair's_order": {"agree": 6, "disagree": 0}, "mean_difference": 0.402, "mean_absolute_difference_as_percent_of_the_mean_size": 22.4, "mean_absolute_difference_in_changes_between_members_as_percent_of_their_mean_size": 27.1}, "vdW-DF2 against r²SCAN+rVV10": {"on_each_member's_sign": {"agree": 4, "disagree": 0}, "on_each_pair's_order": {"agree": 5, "disagree": 0, "too_close_to_tell": 1}, "mean_difference": 0.292, "mean_absolute_difference_as_percent_of_the_mean_size": 16.3, "mean_absolute_difference_in_changes_between_members_as_percent_of_their_mean_size": 20.4}}}]}